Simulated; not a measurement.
{"formula": "V6MnNi", "space_group": "Pm-3", "property": "orbital make-up of the electronic states", "method": {"name": "r²SCAN, with Löwdin's projections of the states", "program": "our DFT code", "known_error": "In our tests on 61 crystals, our DFT code and VASP agreed within 0.05 eV on a centre and 1 point on a share nine times in ten, but another choice of orbitals often changes a share by 10 to 60% of itself, and typically moves a centre by 0.1 eV, or by 0.3 for an early metal's d and 0.7 for a metal's p."}, "notes": ["Our DFT code projects the states on free atoms' orbitals, made orthogonal by Löwdin's method, and our own script averages over energy, so counts and shares are approximate.", "A shell's centre is the mean energy of the middle 80% of its filled states, over all its element's atoms, and its marks are the means around their 10% and 90% points. Its count includes its share of the bonds, so a formally empty shell has one too.", "Energies are from the Fermi level, and states are counted down to −12 eV, or −17 for V 3d. A shell may have gaps between its marks, so its centre is a mean and needn't be a level. Weight in a distant band can pull a mark far out, and the centre too.", "Densities of states are of both spins, and are converged to about 5%, except beside narrow peaks and in dips. Those at the Fermi level are averaged over about 0.1 eV, so beside a steep edge they take in its tail.", "The rest of the states lies in shells that aren't named, such as most elements' outer s, or in no orbital, as between the atoms. Most metals' empty p shells aren't projected on, so their neighbours' counts and shares take in part of that weight.", "The remaining notes are on the crystal's structure and ground state.", "r²SCAN can give a metal moments that are too large, or that the real one lacks, and can choose the wrong order."], "structure": {"cell": {"a": 4.662}, "sites": [["V", "6f", 0.2491, 0, 0.5], ["Mn", "1a", 0, 0, 0], ["Ni", "1b", 0.5, 0.5, 0.5]], "relaxed_in": "r²SCAN", "starting_structure": "a guess, made by putting other elements into another crystal's structure, and relaxing or resizing it with learned potentials"}, "values": {"filled_shells": {"V 3d": {"electrons_per_atom": 4.0, "centre_eV": -1.66, "lower_mark_eV": -3.5, "upper_mark_eV": -0.4}, "Mn 3d": {"electrons_per_atom": 5.8, "centre_eV": -2.2, "lower_mark_eV": -3.5, "upper_mark_eV": -0.5}, "Ni 3d": {"electrons_per_atom": 8.7, "centre_eV": -2.62, "lower_mark_eV": -3.6, "upper_mark_eV": -1.3}}, "states_at_the_fermi_level_per_eV_per_atom": 0.88, "mean_states_per_eV_per_atom_in_ranges_from_the_fermi_level": {"−1.5 to 0 eV": 1.44, "−0.3 to 0 eV": 1.19, "0 to 0.3 eV": 0.64, "0 to 1.5 eV": 1.03}, "shares_at_the_fermi_level_percent": {"V 3d": 74, "Ni 3d": 9, "Mn 3d": 9, "the rest": 8}, "states_at_the_fermi_level_per_eV_per_atom_of_its_element": {"V 3d": 0.87, "Mn 3d": 0.61, "Ni 3d": 0.61}}, "ground_state": {"method": "r²SCAN", "program": "our DFT code", "energy_above_hull_meV_per_atom": 21, "magnetic_order": "ferrimagnetic"}, "notes_on_the_results": {"notes": ["Within 1.5 eV of the Fermi level the density of states, per eV and atom and averaged over about 0.1 eV, is highest (1.98) at −1.20 eV. Within 1.5 eV of the Fermi level it is lowest (0.58) at +0.25 eV."]}, "run_times": {"this_property": ["Our DFT code, r²SCAN single point with density of states (8 atoms, 8×8×8 k-mesh, 14×14×14 k-mesh for the density of states, spin-polarised): 48 s on 16 vCPUs (AMD EPYC)."]}}